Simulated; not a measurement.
{"material": "P-3m1 CaMg₂N₂(0001) on I-42d AgGaTe₂(101)", "family": "junctions of semiconductors and insulators", "design": {"substrate": "AgGaTe2", "film": "CaMg2N2", "fit": 1}, "method": "One abrupt interface between two stoichiometric slabs in vacuum, at 0 K, with the film strained to the substrate. Indices are on the axes of each space group's standard setting. Each crystal was relaxed beforehand in r²SCAN+rVV10 in VASP. The learned potential PET-MAD ranked its faces and endings, and with D3 chose the arrangement, and but for magnetic metals and some other magnets set the film's thinning and inner displacements and each slab's far face, which DFT holds as they are. r²SCAN+rVV10 in our DFT code (PAW, 480 eV, dipole correction) relaxed up to 6 Å on each side of the interface, and the same atoms of each slab alone, for up to three pairs of endings. The values are those of the pair with the highest work of separation less the cost of its two cuts, which is the potential's less what the bare slabs gain in DFT. Band edges are those of the unstrained bulk crystals in HSE06, plus any spin–orbit shift from r²SCAN in VASP, lined up by the atoms' potentials in each slab's middle, and followed to the interface along any field there.", "check_against_measurements": {"summary": "The valence offsets were compared with published measurements on 103 pairs, whatever face was measured, and the conduction offsets on 40, many of them derived from measured gaps. They were 0.91 and 0.93 eV off (root mean square). Half of the valence offsets were within 0.38 eV, but 19 missed by over 1 eV, and the worst by 3.9 eV. Sorted afterwards, those with a face that is said to be made neutral by a partly filled plane, or with a warning of a field, did no better than predicting no change, and those with a gap of over 6 eV were about 1.2 eV off. The work and the dipole are unchecked. About a fifth of the library was added after this comparison: most of its magnets, ordered alloys and semimetals, every crystal of over 24 atoms, and those with Pr, Nd or a noble gas.", "properties": {"valence offset": {"bar": "missed, with a mean error in a change of 0.92 eV, against a bar of 0.35 and 1.76 for predicting no change", "least_change_taken_as_resolved": "0.95 eV"}, "conduction offset": {"bar": "missed, with a mean error in a change of 0.70 eV, against a bar of 0.35 and 1.42 for predicting no change", "least_change_taken_as_resolved": "0.95 eV"}}}, "known_limit": "Our DFT code often warns that a k-mesh, which is shifted off Γ, lacks the crystal's symmetry. For 107 bulk crystals with that warning, the HSE06 gaps were within 0.1 eV of VASP's. Its effect on the slabs is untested.", "warnings": ["Nothing tests how far the two crystals would react in time, or whether this interface could be grown. Other faces, endings or oxygen contents can give very different values."], "caution": "Some of these results are doubtful; see the notes after them.", "substrate": {"formula": "AgGaTe2", "space_group": "I-42d", "lattice_lengths_A": [6.32, 6.32, 12.068], "face": "(101)", "cells_in_the_ending": 1, "outer_planes_before_relaxing": "Ag, Te at 0.7 Å, Ag at 1.4 Å, Te at 2.2 Å", "on_the_relaxed_bare_face": "each element's outermost atom lies at a depth of 0.0 Å for Te, 0.7 Å for Ag and 2.4 Å for Ga", "hse06_gap_eV": 1.06, "r2scan_rvv10_gap_without_spin_orbit_coupling_eV": 0.77, "spin_orbit_coupling_included": true, "bare_ionisation_energy_eV": 5.11, "bare_electron_affinity_eV": 4.05}, "film": {"formula": "CaMg2N2", "space_group": "P-3m1", "lattice_lengths_A": [3.523, 3.523, 6.041], "face": "(0001)", "cells_in_the_ending": 1, "outer_planes_before_relaxing": "Mg, N at 0.6 Å, Ca at 2.2 Å", "on_the_relaxed_bare_face": "each element's outermost atom lies at a depth of 0.0 Å for Mg, 0.6 Å for N and 2.2 Å for Ca", "note": "The lattice lengths are the unstrained crystal's, and the bare levels the strained film's.", "hse06_gap_eV": 3.31, "r2scan_rvv10_gap_without_spin_orbit_coupling_eV": 2.78, "spin_orbit_coupling_included": false, "bare_ionisation_energy_eV": 3.78, "bare_electron_affinity_eV": 0.47}, "fit": "8 cells of CaMg₂N₂(0001) on 2 of AgGaTe₂(101), with [1-100] along [010], in 86.1 Å² and 184 atoms; the film is strained by +3.6% and −3.3% in the plane and +0.1% along its normal", "values": {"valence_offset_eV": 0.17, "conduction_offset_eV": 2.42, "work_of_separation_J_per_m2": 0.59, "shortest_distance_across_A": 2.15, "interface_dipole_eV": -1.16, "alignment": "staggered (type II), with the lower conduction edge in AgGaTe₂ and the higher valence edge in CaMg₂N₂"}, "standard_errors": {}, "definitions": {"valence_offset_eV": "The film's valence edge less the substrate's.", "conduction_offset_eV": "The film's conduction edge less the substrate's.", "work_of_separation_J_per_m2": "The energy to part the interface into two relaxed slabs, with the film still strained.", "shortest_distance_across_A": "The shortest distance between an atom of the substrate and one of the film.", "interface_dipole_eV": "How far joining raises the film's levels against the substrate's, from where a common vacuum level puts them."}, "search": ["the learned potential PET-MAD, with D3's dispersion, relaxed 32 placings of 2 pairs of endings, and has a work of separation of 0.73 J/m² for this one", "AgGaTe₂ ends, before relaxing and in one cell of its face, in Ag, Te at 0.7 Å, Ag at 1.4 Å, Te at 2.2 Å", "CaMg₂N₂ ends, before relaxing and in one cell of its face, in Mg, N at 0.6 Å, Ca at 2.2 Å"], "other_endings": ["in the same DFT with AgGaTe₂ ending in Te, Ga at 0.6 Å, Te at 1.3 Å, Ga at 2.0 Å, which ranks 0.18 J/m² behind: valence offset −0.24 eV, conduction offset +2.00 eV, dipole −1.69 eV and work of separation 0.41 J/m², with a bare ionisation energy of 5.22 eV for AgGaTe₂ and Mg–Te nearest across (its joined cell's furthest atom, of Ga, moved 0.95 Å; less sure, for a field in a slab and next to no gap in the joined cell)"], "bonding": "shortest distance across 2.15 Å (N–Ag, the film's atom first); contacts within 1.17 times their covalent radii and 0.7 Å of both atoms' shortest: N–Ag 2.3 per nm² at 2.15–2.28 Å, Mg–Ag 5.8 per nm² at 2.73–2.98 Å, Mg–Te 4.6 per nm² at 3.00–3.05 Å", "structure": {"cell_A": [[6.32, 0.0, 0.0], [0.0, 13.622, 0.0], [0.0, 0.0, 53.76]], "symbols": "Te Ga Te Ga Te Ag Te Ag Te Ga Te Ga Te Ag Te Ag Te Ga Te Ga Te Ag Te Ag Te Ga Te Ga Te Ag Te Ag Te Ga Te Ga Te Ag Te Ag Te Ga Te Ga Te Ag Te Ag Te Ga Te Ga Te Ag Te Ag Te Ga Te Ga Te Ag Te Ag Mg N Ca N Mg Mg N Ca N Mg Mg N Ca N Mg Mg N Ca N Mg Mg N Ca N Mg Mg N Ca N Mg Mg N Ca N Mg Mg N Ca N Mg Mg N Ca N Mg Mg N Ca N Mg Mg N Ca N Mg Mg N Ca N Mg Mg N Ca N Mg Mg N Ca N Mg Mg N Ca N Mg Mg N Ca N Mg Mg N Ca N Mg Mg N Ca N Mg Mg N Ca N Mg Mg N Ca N Mg Mg N Ca N Mg Mg N Ca N Mg Mg N Ca N Mg Mg N Ca N Mg", "substrate_atoms": 64, "positions_from_the_learned_potential_A": [[1.66, 1.26, 6.94], [2.77, 3.21, 8.15], [1.59, 5.49, 7.88], [6.29, 0.6, 8.81], [4.86, 2.74, 9.57], [0.14, 4.96, 10.19], [1.43, 0.06, 10.95], [3.13, 2.13, 11.65], [1.58, 4.28, 12.47], [3.16, 6.29, 13.07], [4.85, 1.55, 13.77], [6.32, 3.62, 14.47], [4.74, 5.64, 15.07], [3.16, 0.95, 15.87], [1.47, 3.02, 16.57], [3.16, 5.09, 17.27], [4.74, 0.4, 18.07], [6.32, 2.41, 18.67], [4.85, 4.48, 19.37], [6.32, 6.55, 20.07], [1.58, 1.76, 20.67], [3.16, 3.88, 21.47], [1.47, 5.95, 22.17], [6.32, 1.21, 22.87], [4.77, 3.35, 23.63], [6.29, 5.38, 24.25], [1.73, 0.66, 25.01], [3.31, 2.69, 25.69], [1.77, 4.84, 26.13], [6.06, 0.23, 26.84], [4.53, 2.17, 27.9], [0.83, 5.0, 28.57], [4.82, 8.07, 6.94], [5.93, 10.02, 8.15], [4.75, 12.3, 7.88], [3.13, 7.41, 8.81], [1.7, 9.55, 9.57], [3.3, 11.77, 10.19], [4.59, 6.87, 10.95], [6.29, 8.94, 11.65], [4.74, 11.09, 12.47], [6.32, 13.1, 13.07], [1.69, 8.36, 13.77], [3.16, 10.43, 14.47], [1.58, 12.45, 15.07], [6.32, 7.76, 15.87], [4.63, 9.83, 16.57], [0.0, 11.9, 17.27], [1.58, 7.21, 18.07], [3.16, 9.22, 18.67], [1.69, 11.29, 19.37], [3.16, 13.36, 20.07], [4.74, 8.57, 20.67], [6.32, 10.69, 21.47], [4.63, 12.76, 22.17], [3.16, 8.02, 22.87], [1.63, 10.18, 23.61], [3.16, 12.2, 24.29], [4.84, 7.46, 25.01], [0.07, 9.53, 25.56], [4.74, 11.48, 26.31], [3.0, 7.27, 27.06], [1.0, 8.91, 27.91], [3.69, 10.16, 28.45], [0.33, 1.71, 46.82], [5.57, 0.01, 46.23], [1.43, 0.01, 44.62], [0.48, 1.71, 42.99], [5.7, 0.01, 42.45], [0.5, 1.71, 40.76], [5.72, 0.01, 40.2], [1.54, 0.01, 38.58], [0.51, 1.71, 36.96], [5.73, 0.01, 36.4], [0.53, 1.71, 34.71], [5.74, 0.01, 34.19], [1.65, 0.03, 32.51], [0.64, 1.71, 30.99], [5.87, 0.03, 30.28], [0.33, 5.11, 46.82], [5.57, 3.41, 46.23], [1.43, 3.42, 44.62], [0.48, 5.12, 42.99], [5.7, 3.42, 42.45], [0.5, 5.12, 40.76], [5.72, 3.42, 40.2], [1.54, 3.42, 38.58], [0.51, 5.12, 36.96], [5.73, 3.42, 36.4], [0.54, 5.11, 34.72], [5.75, 3.42, 34.19], [1.68, 3.37, 32.5], [0.64, 5.12, 30.7], [5.8, 3.31, 30.31], [3.49, 3.41, 46.82], [2.41, 1.71, 46.23], [4.59, 1.71, 44.62], [3.64, 3.41, 42.99], [2.54, 1.71, 42.45], [3.66, 3.42, 40.76], [2.56, 1.71, 40.2], [4.7, 1.71, 38.58], [3.67, 3.42, 36.96], [2.57, 1.71, 36.4], [3.68, 3.41, 34.71], [2.58, 1.71, 34.2], [4.78, 1.7, 32.56], [3.78, 3.42, 31.13], [2.77, 1.72, 30.27], [0.33, 8.52, 46.82], [5.57, 6.82, 46.23], [1.43, 6.82, 44.62], [0.48, 8.52, 42.99], [5.7, 6.82, 42.45], [0.5, 8.52, 40.76], [5.72, 6.82, 40.2], [1.54, 6.82, 38.58], [0.51, 8.52, 36.96], [5.73, 6.82, 36.4], [0.53, 8.52, 34.71], [5.76, 6.81, 34.18], [1.64, 6.82, 32.57], [0.63, 8.51, 31.16], [5.86, 6.93, 30.29], [3.49, 6.82, 46.82], [2.41, 5.11, 46.23], [4.59, 5.12, 44.62], [3.64, 6.82, 42.99], [2.54, 5.12, 42.45], [3.66, 6.82, 40.76], [2.56, 5.12, 40.2], [4.7, 5.12, 38.58], [3.67, 6.82, 36.96], [2.57, 5.12, 36.4], [3.7, 6.83, 34.72], [2.59, 5.13, 34.18], [4.77, 5.11, 32.57], [3.83, 6.82, 30.99], [2.89, 5.1, 30.32], [0.33, 11.93, 46.82], [5.57, 10.22, 46.23], [1.43, 10.23, 44.62], [0.48, 11.93, 42.99], [5.7, 10.23, 42.45], [0.5, 11.93, 40.76], [5.72, 10.23, 40.2], [1.54, 10.23, 38.58], [0.51, 11.93, 36.96], [5.73, 10.23, 36.4], [0.52, 11.94, 34.71], [5.75, 10.23, 34.17], [1.6, 10.24, 32.56], [0.64, 11.95, 30.96], [6.01, 10.23, 30.26], [3.49, 10.22, 46.82], [2.41, 8.52, 46.23], [4.59, 8.52, 44.62], [3.64, 10.23, 42.99], [2.54, 8.52, 42.45], [3.66, 10.23, 40.76], [2.56, 8.52, 40.2], [4.7, 8.52, 38.58], [3.67, 10.23, 36.96], [2.57, 8.52, 36.4], [3.69, 10.23, 34.71], [2.6, 8.53, 34.17], [4.84, 8.53, 32.52], [3.83, 10.21, 30.71], [2.68, 8.43, 30.35], [3.49, 0.01, 46.82], [2.41, 11.93, 46.23], [4.59, 11.93, 44.62], [3.64, 0.01, 42.99], [2.54, 11.93, 42.45], [3.66, 0.01, 40.76], [2.56, 11.93, 40.2], [4.7, 11.93, 38.58], [3.67, 0.01, 36.96], [2.57, 11.93, 36.4], [3.68, 0.0, 34.71], [2.59, 11.92, 34.18], [4.83, 11.96, 32.49], [3.78, 0.0, 31.02], [2.68, 12.01, 30.3]], "relaxed_positions_A": [[1.66, 1.26, 6.94], [2.77, 3.21, 8.15], [1.59, 5.49, 7.88], [6.29, 0.6, 8.81], [4.86, 2.74, 9.57], [0.14, 4.96, 10.19], [1.43, 0.06, 10.95], [3.13, 2.13, 11.65], [1.58, 4.28, 12.47], [3.16, 6.29, 13.07], [4.85, 1.55, 13.77], [6.32, 3.62, 14.47], [4.74, 5.64, 15.07], [3.16, 0.95, 15.87], [1.47, 3.02, 16.57], [3.16, 5.09, 17.27], [4.74, 0.4, 18.07], [6.32, 2.41, 18.67], [4.85, 4.48, 19.37], [6.32, 6.55, 20.07], [1.58, 1.76, 20.67], [3.16, 3.88, 21.47], [1.47, 5.95, 22.17], [6.32, 1.21, 22.87], [4.77, 3.34, 23.62], [6.28, 5.38, 24.25], [1.74, 0.66, 24.99], [3.3, 2.69, 25.69], [1.75, 4.83, 26.11], [5.95, 0.26, 26.67], [4.53, 2.21, 27.87], [0.83, 4.97, 28.57], [4.82, 8.07, 6.94], [5.93, 10.02, 8.15], [4.75, 12.3, 7.88], [3.13, 7.41, 8.81], [1.7, 9.55, 9.57], [3.3, 11.77, 10.19], [4.59, 6.87, 10.95], [6.29, 8.94, 11.65], [4.74, 11.09, 12.47], [6.32, 13.1, 13.07], [1.69, 8.36, 13.77], [3.16, 10.43, 14.47], [1.58, 12.45, 15.07], [6.32, 7.76, 15.87], [4.63, 9.83, 16.57], [0.0, 11.9, 17.27], [1.58, 7.21, 18.07], [3.16, 9.22, 18.67], [1.69, 11.29, 19.37], [3.16, 13.36, 20.07], [4.74, 8.57, 20.67], [6.32, 10.69, 21.47], [4.63, 12.76, 22.17], [3.16, 8.02, 22.87], [1.63, 10.18, 23.59], [3.15, 12.19, 24.28], [4.84, 7.46, 24.98], [0.1, 9.51, 25.57], [4.73, 11.45, 26.28], [2.99, 7.28, 27.01], [0.98, 8.88, 27.91], [3.68, 10.15, 28.45], [0.33, 1.7, 46.86], [5.58, 0.0, 46.27], [1.44, 0.01, 44.67], [0.48, 1.71, 43.03], [5.71, 0.01, 42.49], [0.5, 1.71, 40.8], [5.73, 0.01, 40.25], [1.54, 0.01, 38.63], [0.52, 1.71, 37.0], [5.74, 0.01, 36.45], [0.53, 1.71, 34.75], [5.75, 0.0, 34.21], [1.66, 0.03, 32.55], [0.65, 1.7, 31.02], [5.89, 0.02, 30.34], [0.33, 5.11, 46.86], [5.58, 3.41, 46.27], [1.44, 3.41, 44.67], [0.48, 5.11, 43.03], [5.71, 3.41, 42.49], [0.5, 5.11, 40.8], [5.73, 3.41, 40.25], [1.54, 3.41, 38.63], [0.52, 5.11, 37.0], [5.74, 3.41, 36.45], [0.54, 5.1, 34.76], [5.76, 3.42, 34.21], [1.68, 3.37, 32.53], [0.66, 5.12, 30.71], [5.81, 3.31, 30.35], [3.49, 3.41, 46.86], [2.42, 1.7, 46.27], [4.6, 1.71, 44.67], [3.64, 3.41, 43.03], [2.55, 1.71, 42.49], [3.66, 3.41, 40.8], [2.57, 1.71, 40.25], [4.7, 1.71, 38.63], [3.68, 3.41, 37.0], [2.58, 1.71, 36.45], [3.68, 3.41, 34.75], [2.59, 1.71, 34.21], [4.79, 1.69, 32.59], [3.79, 3.41, 31.15], [2.77, 1.71, 30.31], [0.33, 8.52, 46.86], [5.58, 6.81, 46.27], [1.44, 6.82, 44.67], [0.48, 8.52, 43.03], [5.71, 6.82, 42.49], [0.5, 8.52, 40.8], [5.73, 6.82, 40.25], [1.54, 6.82, 38.63], [0.52, 8.52, 37.0], [5.74, 6.82, 36.45], [0.53, 8.52, 34.75], [5.77, 6.81, 34.19], [1.64, 6.82, 32.6], [0.64, 8.51, 31.17], [5.87, 6.92, 30.33], [3.49, 6.81, 46.86], [2.42, 5.11, 46.27], [4.6, 5.11, 44.67], [3.64, 6.82, 43.03], [2.55, 5.11, 42.49], [3.66, 6.82, 40.8], [2.57, 5.11, 40.25], [4.7, 5.11, 38.63], [3.68, 6.82, 37.0], [2.58, 5.11, 36.45], [3.7, 6.83, 34.75], [2.6, 5.12, 34.19], [4.77, 5.1, 32.61], [3.84, 6.82, 31.01], [2.9, 5.1, 30.35], [0.33, 11.92, 46.86], [5.58, 10.22, 46.27], [1.44, 10.22, 44.67], [0.48, 11.92, 43.03], [5.71, 10.22, 42.49], [0.5, 11.93, 40.8], [5.73, 10.22, 40.25], [1.54, 10.22, 38.63], [0.52, 11.93, 37.0], [5.74, 10.22, 36.45], [0.53, 11.94, 34.75], [5.76, 10.22, 34.19], [1.59, 10.24, 32.61], [0.65, 11.94, 31.01], [6.02, 10.23, 30.29], [3.49, 10.22, 46.86], [2.42, 8.52, 46.27], [4.6, 8.52, 44.67], [3.64, 10.22, 43.03], [2.55, 8.52, 42.49], [3.66, 10.22, 40.8], [2.57, 8.52, 40.25], [4.7, 8.52, 38.63], [3.68, 10.22, 37.0], [2.58, 8.52, 36.45], [3.7, 10.23, 34.75], [2.61, 8.52, 34.19], [4.85, 8.52, 32.56], [3.84, 10.21, 30.73], [2.69, 8.44, 30.4], [3.49, 0.0, 46.86], [2.42, 11.92, 46.27], [4.6, 11.93, 44.67], [3.64, 0.0, 43.03], [2.55, 11.92, 42.49], [3.66, 0.01, 40.8], [2.57, 11.93, 40.25], [4.7, 11.93, 38.63], [3.68, 0.01, 37.0], [2.58, 11.93, 36.45], [3.69, -0.0, 34.75], [2.59, 11.91, 34.2], [4.83, 11.96, 32.54], [3.8, 0.0, 31.06], [2.7, 12.0, 30.35]], "largest_force_eV_per_A": 0.039}, "notes_on_the_results": {"warnings": ["The crystals have begun to react or mix, and the values include that. These atoms have lost at least half of their shortest bonds to their own crystal, and are bonded to the other: 1 Ag of AgGaTe₂ (from Te to N).", "Alone, the slab of AgGaTe₂ has rearranged, moving an atom of Ag by 1.3 Å. Its bare levels are that slab's, and the work is measured against it."]}, "run_times": ["structure search with the learned potential PET-MAD and D3 (184 atoms): 325 s on 16 vCPUs (AMD EPYC).", "r²SCAN+rVV10 potentials and edges of a bulk crystal in our DFT code, 2 runs (5 to 8 atoms): 5 to 8 s each on 16 vCPUs (AMD EPYC).", "HSE06 band edges of a bulk crystal in our DFT code, 2 runs (5 to 8 atoms): 5 to 13 s each on 16 vCPUs (AMD EPYC).", "r²SCAN+rVV10 relaxation of a slab in our DFT code, 5 runs (64 to 184 atoms): 100 to 2,415 s each on 16 vCPUs (AMD EPYC, Intel Xeon).", "r²SCAN+rVV10 single point of a slab in our DFT code, 5 runs (64 to 184 atoms): 30 to 602 s each on 16 vCPUs (AMD EPYC, Intel Xeon)."]}